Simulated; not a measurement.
{"series": "Sn at the grain boundaries of Mo (bcc)", "what_changes": "the boundary", "about": "These values are gathered from the members' own records, and the series may have further members that aren't given here. A pair of members is compared in the methods that have both. The methods disagree on it if two put it in opposite orders, each by more than any stated margin, and it's otherwise too close to tell if one is within that margin. Signs are counted likewise. A percentage is null where the mean size is within the margin. Agreement between methods doesn't show that they're right.", "quantities": [{"quantity": "segregation energy, in eV: the guest's lowest form at the boundary less its lowest in the bulk, so negative where it's bound", "methods_and_checks": ["r²SCAN relaxations, from a learned potential's search, with the other methods as single points on those structures, scaled to their own lattices. They're at 0 K, with one guest in a small periodic cell. In our tests on 14 cases in metals, twice the area moved the lowest segregation energy by 0.04 eV on average (6% of the mean size, and at most 0.20 eV), and the change in the work of separation by 0.05 eV on average (5% of the mean size, and at most 0.39 eV). Harder searches on other potentials found a form over 0.05 eV lower, in the bulk or at the boundary, in none of 40 random cases, and on the faces in 1 of 40. This sort missed its lab check, of segregation energies in metals. Differences between guests' enthalpies in one metal were off by 0.43 eV, or 139% of their measured size. The median of three of our higher-energy boundaries stood for a polycrystal. Ours is the lowest site's energy at 0 K, while a measurement is made hot, and averages over many sites."], "members": [{"member": "Σ3 (112)[1-10] symmetric tilt boundary", "r²SCAN": -0.26, "PBEsol": -0.24, "RPBE": -0.25}, {"member": "Σ3 (110) twist boundary", "r²SCAN": -0.14, "PBEsol": -0.12, "RPBE": -0.13}, {"member": "Σ5 (310)[001] symmetric tilt boundary", "r²SCAN": -0.65, "PBEsol": -0.65, "RPBE": -0.67}, {"member": "Σ13 (431)[-111] symmetric tilt boundary", "r²SCAN": -0.74, "PBEsol": -0.75, "RPBE": -0.75}, {"member": "Σ11 (332)[1-10] symmetric tilt boundary", "r²SCAN": -0.74, "PBEsol": -0.76, "RPBE": -0.76}, {"member": "Σ13 (510)[001] symmetric tilt boundary", "r²SCAN": -1.19, "PBEsol": -1.18, "RPBE": -1.18}, {"member": "Σ7 (321)[-111] symmetric tilt boundary", "r²SCAN": -0.88, "PBEsol": -0.91, "RPBE": -0.91}, {"member": "Σ3 (111)[1-10] symmetric tilt boundary", "r²SCAN": -1.13, "PBEsol": -0.99, "RPBE": -1.04}, {"member": "Σ11 (113)[1-10] symmetric tilt boundary", "r²SCAN": -1.29, "PBEsol": -1.27, "RPBE": -1.27}, {"member": "Σ17 (530)[001] symmetric tilt boundary", "r²SCAN": -0.76, "PBEsol": -0.77, "RPBE": -0.78}, {"member": "Σ9 (114)[1-10] symmetric tilt boundary", "r²SCAN": -1.23, "PBEsol": -1.23, "RPBE": -1.23}, {"member": "Σ19 (116)[1-10] symmetric tilt boundary", "r²SCAN": -1.16, "PBEsol": -1.18, "RPBE": -1.16}, {"member": "Σ5 (210)[001] symmetric tilt boundary", "r²SCAN": -0.92, "PBEsol": -0.86, "RPBE": -0.88}, {"member": "Σ9 (221)[1-10] symmetric tilt boundary", "r²SCAN": -1.15, "PBEsol": -1.14, "RPBE": -1.17}, {"member": "Σ5 (001) twist boundary", "r²SCAN": -0.72, "PBEsol": -0.69, "RPBE": -0.72}], "agreement": {"margin": 0.05, "all methods": {"on_each_member's_sign": {"agree": 15, "disagree": 0}, "on_each_pair's_order": {"agree": 89, "disagree": 0, "too_close_to_tell": 16}}, "PBEsol against r²SCAN": {"on_each_member's_sign": {"agree": 15, "disagree": 0}, "on_each_pair's_order": {"agree": 89, "disagree": 0, "too_close_to_tell": 16}, "mean_difference": 0.0147, "mean_absolute_difference_as_percent_of_the_mean_size": 3.1, "mean_absolute_difference_in_changes_between_members_as_percent_of_their_mean_size": 10.6}, "RPBE against r²SCAN": {"on_each_member's_sign": {"agree": 15, "disagree": 0}, "on_each_pair's_order": {"agree": 90, "disagree": 0, "too_close_to_tell": 15}, "mean_difference": 0.004, "mean_absolute_difference_as_percent_of_the_mean_size": 2.3, "mean_absolute_difference_in_changes_between_members_as_percent_of_their_mean_size": 8.0}}}, {"quantity": "change in the ideal work of separation, in eV for each guest, when the boundary is parted into two free faces, with the guest in its lowest form on or just under either face", "methods_and_checks": ["r²SCAN relaxations, from a learned potential's search, with the other methods as single points on those structures, scaled to their own lattices. They're at 0 K, with one guest in a small periodic cell. In our tests on 14 cases in metals, twice the area moved the lowest segregation energy by 0.04 eV on average (6% of the mean size, and at most 0.20 eV), and the change in the work of separation by 0.05 eV on average (5% of the mean size, and at most 0.39 eV). Harder searches on other potentials found a form over 0.05 eV lower, in the bulk or at the boundary, in none of 40 random cases, and on the faces in 1 of 40. This sort passed its lab check, of the sign of a guest's effect on cohesion in metals. Most of those measurements are loose, and the size of the change is unchecked."], "members": [{"member": "Σ3 (112)[1-10] symmetric tilt boundary", "r²SCAN": -2.34, "PBEsol": -2.31, "RPBE": -2.25}, {"member": "Σ3 (110) twist boundary", "r²SCAN": -2.23, "PBEsol": -2.21, "RPBE": -2.16}, {"member": "Σ5 (310)[001] symmetric tilt boundary", "r²SCAN": -2.23, "PBEsol": -2.18, "RPBE": -2.12}, {"member": "Σ13 (431)[-111] symmetric tilt boundary", "r²SCAN": -1.98, "PBEsol": -1.92, "RPBE": -1.86}, {"member": "Σ11 (332)[1-10] symmetric tilt boundary", "r²SCAN": -1.92, "PBEsol": -1.9, "RPBE": -1.84}, {"member": "Σ13 (510)[001] symmetric tilt boundary", "r²SCAN": -1.76, "PBEsol": -1.68, "RPBE": -1.64}, {"member": "Σ7 (321)[-111] symmetric tilt boundary", "r²SCAN": -1.88, "PBEsol": -1.79, "RPBE": -1.74}, {"member": "Σ3 (111)[1-10] symmetric tilt boundary", "r²SCAN": -1.41, "PBEsol": -1.44, "RPBE": -1.41}, {"member": "Σ11 (113)[1-10] symmetric tilt boundary", "r²SCAN": -1.54, "PBEsol": -1.49, "RPBE": -1.44}, {"member": "Σ17 (530)[001] symmetric tilt boundary", "r²SCAN": -2.12, "PBEsol": -2.06, "RPBE": -2.01}, {"member": "Σ9 (114)[1-10] symmetric tilt boundary", "r²SCAN": -1.73, "PBEsol": -1.64, "RPBE": -1.6}, {"member": "Σ19 (116)[1-10] symmetric tilt boundary", "r²SCAN": -1.71, "PBEsol": -1.61, "RPBE": -1.59}, {"member": "Σ5 (210)[001] symmetric tilt boundary", "r²SCAN": -2.04, "PBEsol": -2.06, "RPBE": -1.97}, {"member": "Σ9 (221)[1-10] symmetric tilt boundary", "r²SCAN": -1.69, "PBEsol": -1.71, "RPBE": -1.6}, {"member": "Σ5 (001) twist boundary", "note": "The host's moves on the faces count from a stored cell, which moves by up to 0.5 Å with no guest.", "r²SCAN": -2.01, "PBEsol": -2.0, "RPBE": -1.9}], "agreement": {"margin": 0.05, "all methods": {"on_each_member's_sign": {"agree": 15, "disagree": 0}, "on_each_pair's_order": {"agree": 92, "disagree": 0, "too_close_to_tell": 13}}, "PBEsol against r²SCAN": {"on_each_member's_sign": {"agree": 15, "disagree": 0}, "on_each_pair's_order": {"agree": 92, "disagree": 0, "too_close_to_tell": 13}, "mean_difference": 0.0393, "mean_absolute_difference_as_percent_of_the_mean_size": 2.6, "mean_absolute_difference_in_changes_between_members_as_percent_of_their_mean_size": 15.9}, "RPBE against r²SCAN": {"on_each_member's_sign": {"agree": 15, "disagree": 0}, "on_each_pair's_order": {"agree": 92, "disagree": 0, "too_close_to_tell": 13}, "mean_difference": 0.0973, "mean_absolute_difference_as_percent_of_the_mean_size": 5.1, "mean_absolute_difference_in_changes_between_members_as_percent_of_their_mean_size": 11.4}}}]}